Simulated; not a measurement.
{"formula": "Fr2Tl3F5", "space_group": "C2/m", "property": "electric field gradients and quadrupole couplings", "method": {"name": "r²SCAN", "program": "dft", "known_error": "In our tests on 74 crystals, 83 quadrupole couplings of various elements lay typically 10% from the measured ones, and within 25% four times in five, though small ones can be far off."}, "notes": ["The gradients are for atoms at rest. Vzz is the tensor's principal value of largest size. A site's number counts its element's sites in the structure's order.", "Spin–orbit coupling is left out, which can move the gradients at and beside Tl. In our tests it moved some heavy elements' by next to nothing, and Bi's in Bi₂Se₃ by over half.", "The remaining notes are on the crystal's structure and ground state.", "Nearly all the compounds of Fr from which the hull is built are copies of like elements' compounds, so a missing competing phase is likelier than usual.", "Without spin–orbit coupling, the gap in r²SCAN of a halide of Tl or Pb is typically about 10% too narrow.", "With spin–orbit coupling a gap in r²SCAN is usually too narrow, so it needn't be nearer the real one than the gap without."], "caution": "Some of these results are doubtful; see the notes after them.", "values": {"sites": {"Fr": {"Vzz_1e21_V_per_m2": 3.88, "asymmetry": 0.16}, "Tl1": {"Vzz_1e21_V_per_m2": -3.8, "asymmetry": 0.81}, "Tl2": {"Vzz_1e21_V_per_m2": 7.56, "asymmetry": 0.47}, "F1": {"Vzz_1e21_V_per_m2": 2.3, "asymmetry": 0.33, "Vzz_axis": "towards a neighbouring Tl"}, "F2": {"Vzz_1e21_V_per_m2": -0.3, "asymmetry": 0.66, "Vzz_axis": "at 51° to its shortest bond (to Tl)"}, "F3": {"Vzz_1e21_V_per_m2": 0.57, "asymmetry": 0.76, "Vzz_axis": "towards a neighbouring Tl"}}}, "structure": {"cell": {"a": 14.37, "b": 4.094, "c": 10.365, "beta": 125.42}, "sites": [["Fr", "4i", 0.1737, 0, 0.7674], ["Tl", "2a", 0, 0, 0], ["Tl", "4i", 0.3873, 0, 0.6287], ["F", "2d", 0, 0.5, 0.5], ["F", "4i", 0.1951, 0, 0.3009], ["F", "4i", 0.4135, 0, 0.0925]], "relaxed_in": "r²SCAN", "starting_structure": "a guess, made by putting other elements into another crystal's structure, with its cell estimated from like compounds, by learned potentials and a fit to DFT's volumes"}, "ground_state": {"method": "r²SCAN", "program": "dft", "energy_above_hull_meV_per_atom": 43, "magnetic_order": "none"}, "notes_on_the_results": {"notes": ["By Löwdin's projections, F1's p orbital along the axis of Vzz holds 1.85 electrons, and the two across it 1.94 each on average; F2's p orbital along the axis of Vzz holds 1.90 electrons, and the two across it 1.88 each on average; F3's p orbital along the axis of Vzz holds 1.90 electrons, and the two across it 1.91 each on average. These counts move charge from anions to cations, so they compare only between sites with like neighbours, and to about 0.03 electron. In our tests an imbalance of under 0.2 electron followed the gradient poorly.", "We haven't compared a gradient at Fr, Tl1 and Tl2 with measurement, so the known error doesn't cover it.", "Where the asymmetry is near 1, Vzz's sign and axis say little."]}, "run_times": {"this_property": ["r²SCAN single point with electric field gradients (10 atoms, 180 k-points): 38 s on 4 vCPUs (Intel Xeon).", "r²SCAN single point (10 atoms, 180 k-points): 52 s on 4 vCPUs (Intel Xeon).", "Together these used 6.0 vCPU-minutes."]}}